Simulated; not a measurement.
{"property": "nucleation of a metal on a surface: a small cluster", "metal": "Pd", "atoms": 3, "substrate": "Ru(0001), with a full layer of H in fcc hollows", "series": ["Pd clusters on Ru(0001), with a full layer of H in fcc hollows, by the number of atoms", "Clusters of 3 atoms on Ru(0001), with a full layer of H in fcc hollows, by the metal", "Clusters of 3 Pd atoms, by the substrate"], "slab": "The slab was cut from the bulk crystal, with 4 atomic layers. The lowest 2 are held at the bulk's places. Its cell has 80 atoms.", "method": "Plane-wave PAW DFT, with a dipole correction, a 3×3 k-mesh and 0.15 eV of Gaussian smearing, from which the energies are extrapolated to none. r²SCAN+rVV10 (cutoff 510 eV) chose the structures. RPBE (510 eV) and PBEsol (510 eV) relaxed those again wherever they give a value, with no wider search. All are on r²SCAN+rVV10's lattice. In the DFT code each final energy had a search for lower electronic states with collinear spins, which doesn't try every magnetic order. There is no spin–orbit, zero-point or thermal term, and no vibrations were calculated. The free atom is in each method's lowest state, which needn't be the real atom's.", "search": "The learned potentials PET-MAD-S v1.6.0 and PET-OMat-S v1.0.0 (with D3) and a third one relaxed 530 random, grown and altered starts, and any that split or came within 4.3 Å of its periodic image was dropped. r²SCAN+rVV10 at 450 eV on a 2×2 k-mesh shifted off Γ began to relax 9 of their low structures, and went on with 1, of which 1 had the full settings. A potential also chose some of the relaxations' steps, but every structure here ends on DFT's own forces (at most 0.06 eV/Å, or 0.08 in the other relaxed methods).", "definitions": "On the learned potentials most of this metal's clusters break bonds of this surface, so flat and heaped ones aren't compared. The energies are of the lowest structure that was met by relaxing clusters onto the surface, and include any reaction, so the binding against free atoms is only a lower bound. A positive binding is a gain.", "known_errors": "This method missed our own marks against measurements. In r²SCAN+rVV10, dimers' binding on metals had a median error of 47% (0.09 eV; always guessing the measured median gives 34%), too strong in 6 of 14, with the right sign in 10 of 11 changes over 0.1 eV. Lone atoms' binding, nearly all on metals, had a median error of 26% (0.53 eV; always guessing the measured median gives 15%), too strong in 21 of 26, with the right sign in 48 of 62 changes over 0.1 eV. Whether the flat cluster of six is the lower gave the observed wetting in 50 of 59 pairs, and wrongly said 'wets' in 9 and 'does not wet' in 0, while guessing that metals alone are wetted gets 50. No nitride, silica or passivated face was among these. A search of twice the effort from another seed, on 5 random pairs of this sort, ended over 0.1 eV lower for 3 of 10 structures and as much higher for 1 (by at most 0.6 eV, or 4% of that one's binding against free atoms).", "doubts": ["Bulk Pd is magnetic in r²SCAN+rVV10 and RPBE, which the real metal isn't.", "Some of these results are doubtful; see the notes after them."], "energies_eV": {"binding per atom, against lone adatoms": {"r²SCAN+rVV10": 0.54, "RPBE": 0.42, "PBEsol": 0.55}, "energy per atom over the bulk metal": {"r²SCAN+rVV10": 0.5, "RPBE": 0.31, "PBEsol": 0.44}, "binding per atom, against free atoms": {"r²SCAN+rVV10": 3.94, "RPBE": 2.78, "PBEsol": 4.0}}, "agreement_on_the_sign": {"binding per atom, against lone adatoms": "all 3 methods agree"}, "structures_in_r²SCAN+rVV10": {"surface_cell_ang": [[10.79, 0.0], [-5.39, 9.34]], "lowest": {"shape": "planar", "distances_between_neighbours_ang": [2.7, 2.7, 2.7], "each_atom's_nearest_in_the_slab_ang": ["H 1.86, H 1.89, H 1.89, Ru 2.70, Ru 2.73, Ru 2.73", "H 1.86, H 1.89, H 1.89, Ru 2.70, Ru 2.73, Ru 2.73", "H 1.86, H 1.89, H 1.89, Ru 2.70, Ru 2.73, Ru 2.73"], "heights_over_the_clean_slab's_highest_atom_but_H_ang": [2.2, 2.2, 2.2], "slab_bonds_parted": {"H–Ru": 3}, "largest_move_of_a_slab_atom_but_H_ang": 0.04, "bader_charge_e": 0.12, "atoms'_Hirshfeld_moments_muB": [0.0, 0.0, 0.0], "moment_of_the_cell_muB": 0.0, "work_function_eV": 4.76, "binding_within_the_cluster_lifted_off_and_frozen_eV": 3.8, "binding_of_that_frozen_cluster_to_the_slab_eV": 8.02, "distance_to_its_periodic_image_ang": 8.1, "atoms_from_its_middle_ang": ["Pd 0.00 1.56 0.00", "Pd -1.35 -0.78 0.00", "Pd 1.35 -0.78 0.00"], "nearest_slab_atoms_ang": ["H 0.00 0.00 1.02", "H 2.78 -0.10 -1.03", "H 1.47 -2.36 -1.03", "H -1.48 -2.36 -1.03", "H 1.30 2.46 -1.03", "H -1.30 2.46 -1.03", "H -2.78 -0.10 -1.03", "Ru 2.70 -1.56 -2.20", "Ru -2.70 -1.56 -2.20", "Ru 0.00 3.12 -2.20", "Ru 0.00 -1.55 -2.24", "Ru 1.35 0.78 -2.24", "Ru -1.35 0.78 -2.24", "H 4.04 -2.33 -1.18", "H -4.05 -2.34 -1.18", "H 0.00 4.67 -1.18"]}}, "lone_adatom": {"binding_against_the_free_atom_eV": {"r²SCAN+rVV10": 3.4, "RPBE": 2.36, "PBEsol": 3.45}, "in_r²SCAN+rVV10": {"each_atom's_nearest_in_the_slab_ang": ["H 1.92, H 1.92, H 1.92, Ru 2.71, Ru 2.71, Ru 2.71"], "heights_over_the_clean_slab's_highest_atom_but_H_ang": [2.2], "largest_move_of_a_slab_atom_but_H_ang": 0.02, "bader_charge_e": 0.07, "atoms'_Hirshfeld_moments_muB": [0.0], "moment_of_the_cell_muB": 0.0, "work_function_eV": 4.53}}, "free_atom's_unpaired_electrons": {"r²SCAN+rVV10": 0.0, "RPBE": 0.0, "PBEsol": 0.0}, "bulk_metal_cohesive_energy_eV": {"r²SCAN+rVV10": 4.44, "RPBE": 3.09, "PBEsol": 4.44}, "clean_slab_in_r²SCAN+rVV10": {"work_function_eV": 5.06}, "other_runs": "Those of the lone adatom, the clean slab and the other references are in this pair's record of two atoms, and each smaller cluster's in its own.", "notes_on_the_results": {"doubts": ["On the learned potentials, bonds of the slab parted under 75% of the clusters of four that were let down on it. Such structures are many, so a lower one may well have been missed, for the lone adatom too."]}, "run_times": ["relaxations with a learned potential, and not DFT, 2 runs (83 atoms): 6 to 11 s each on one shared H100.", "search for a cluster's structures on the learned potential PET-MAD-S v1.6.0 (83 atoms): 433 s on 8 vCPUs (Intel Xeon).", "search for a cluster's structures on the learned potential PET-OMat-S v1.0.0 (83 atoms): 348 s on 8 vCPUs (Intel Xeon).", "r²SCAN+rVV10 points of a first look at a cluster, in the DFT code, 5 runs (83 atoms): 69 to 113 s each on 8 vCPUs (AMD EPYC, AMD EPYC 9755).", "r²SCAN+rVV10 points of a first look at a cluster (first steps chosen on PET-MAD-S v1.6.0, corrected to them), in the DFT code, 2 runs (83 atoms): 107 to 474 s each on 8 vCPUs (AMD EPYC 9755, Intel Xeon).", "r²SCAN+rVV10 points of a first look at a cluster (first steps chosen on PET-OMat-S v1.0.0, corrected to them), in the DFT code, 2 runs (83 atoms): 98 to 111 s each on 8 vCPUs (AMD EPYC).", "r²SCAN+rVV10 points that relax a cluster, with the search for lower states (first steps chosen on PET-OMat-S v1.0.0, corrected to them), in the DFT code (83 atoms): 1,182 s on 16 vCPUs (AMD EPYC).", "RPBE points that relax a cluster, with the search for lower states (first steps chosen on PET-OMat-S v1.0.0, corrected to them), in the DFT code (83 atoms): 693 s on 16 vCPUs (Intel Xeon).", "PBEsol points that relax a cluster, with the search for lower states (first steps chosen on PET-OMat-S v1.0.0, corrected to them), in the DFT code (83 atoms): 381 s on 16 vCPUs (AMD EPYC).", "r²SCAN+rVV10 single points of a cluster lifted off its slab, with the search for lower states, in the DFT code (3 atoms): 223 s on 8 vCPUs (AMD EPYC 9755)."]}